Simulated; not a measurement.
{"property": "local vibrational modes of a defect", "host": "monoclinic HfO₂", "formula": "HfO2", "defect": "Si on a site of Hf paired with Si on a site of Hf", "symbol": "Si_Hf–Si_Hf", "charge": "+1", "space_group_of_the_host": "P2_1/c", "series": ["Local modes of Si on a site of Hf paired with another defect, in monoclinic HfO₂", "Local modes of Si_Hf–Si_Hf in monoclinic HfO₂, by charge", "Local modes of Si_Hf–Si_Hf(+1) across hosts"], "method": "Every value is calculated by DFT, and not measured, in the plane-wave PAW program VASP 6.6.1, and is in the meta-GGA r²SCAN unless it's under another method's name. The cell has 144 sites, on the lattice of r²SCAN in our DFT code, with one mean-value k-point, a cutoff of 500 eV and the PAW files Hf_sv_GW, O_GW_new and Si. Its charge has a uniform background, and its forces no correction for that. Each run began with a rough one in PBEsol, from neutral atoms, whose mismatch in charge can set off a BRMIX warning there. The form and spin that it starts from were the lowest at this charge in HSE06, in a search of many sites, shapes and spins in our DFT code, on an earlier build, in which this charge is stable for some Fermi levels. That leaves out states whose carrier spreads into the host's bands. Such a search misses a lower form in about 4% of cases. r²SCAN relaxed that start, and moved each light atom (Si#1 and Si#2) by ±0.02 Å along three axes. The other force constants began as the perfect supercell's in r²SCAN, with guessed springs for new bonds. Those that a local mode needs were then calculated, by further moves along it, until at least 95% of it lay along calculated moves. That analysis is by our own code. To compare methods, r²SCAN, the screened hybrid HSE06 and the GGAs PBEsol and RPBE were each set to relax the defect in a cell of 96 sites with one k-point, and to move it there along the highest of those modes, up to three (only the highest of a degenerate set), allowing for a small change in their shape. All keep that one lattice. Each method's own would change its values. There is no dispersion term, spin–orbit coupling, temperature or zero-point expansion of the lattice.", "lab_check": "For modes of heavier atoms, r²SCAN passed a check against 45 measured lines in semiconductors, with none in an oxide. It found no mode for one. Its harmonic values of the rest were 2.0% off on average and 9% at worst, and its changes between defects in one host were 8% off, with the right sign in 269 of the 270 that were over 3%. HSE06 was about 2% off, and PBEsol and RPBE 3 to 4% too low. Over both H and heavier atoms, 45 isotope shifts were 4.6% off. Most of the measured lines were read in abstracts, reviews and tables, and no mode in a gap of the host's bands was among them.", "known_error": "Most defects' modes in such crystals differ by under 3% between this cell and a smaller one. But among those for which the smaller was given up, as here, they differed by up to 15%, and no cell larger than this one was tried. Harder PAW files at 950 eV changed 115 defects' modes by 0.5% on average and 7% at most. Moving every atom changed three defects' by at most 0.2%. A mode near a band's edge can count as local in one cell and not in another, and one can be missed if it's weakly localised, above all in a gap, or if it lies mostly on a displaced neighbour. Under 1,000 cm⁻¹ HSE06's values, which come from its forces, are now and then rough. ", "definitions": "A local mode here lies outside the perfect crystal's phonon bands (over 1% above their top, or in a gap and 2.5% clear of them), and has at least 30% of its kinetic energy on the light atoms and their neighbours. The defect's other atoms may have modes of their own, which are given apart, and only where they were calculated and lie over 2% above the bands. The point group is that of the atoms within about 3 Å of the defect, to 0.05 Å. Modes that it makes degenerate are given as one, at their mean, since the cell's shape and its k-points can split them, and can lower the point group too. Wavenumbers are harmonic unless they're called anharmonic, and are for each element's commonest isotope. Whether a mode shows in infrared absorption or Raman scattering isn't calculated. A light atom's force constants and own wavenumbers are with every other atom held, along its three principal axes, and aren't lines of a spectrum. Its quartiles are those of the wavenumbers among which its kinetic energy along that axis is shared once all atoms move. Inside the host's bands these are rough, since they rest mostly on the perfect crystal's force constants, and are no sharp lines. A small v is a vacancy.", "notes": ["A smaller cell, of 96 sites, was tried first and given up. A light atom's bond came out 1.0% off the search's."], "structure_in_r²SCAN": {"shape": "One Si lies 0.54 Å from a 7-fold site of Hf, with 4 O at 1.64 to 1.71 Å. One Si lies 0.36 Å from a 7-fold site of Hf, with 5 O at 1.70 to 1.90 Å. Those two atoms are 4.26 Å apart. Of the host's other atoms, these have drawn apart: Hf–O from 2.24 to 2.92 Å.", "point_group": "C1", "atoms_Å": {"Si#1": "0.000 0.000 0.000", "Si#2": "-0.699 -3.106 2.832", "O#3": "1.294 -0.985 0.236", "O#4": "0.558 1.378 -0.727", "O#5": "-1.078 -0.954 -0.850", "O#6": "0.066 -4.348 1.956", "O#7": "0.045 0.505 1.636", "O#8": "-0.193 -3.579 4.435", "O#9": "-1.599 -2.240 1.602", "O#10": "0.634 -1.949 2.896", "O#11": "-2.270 -3.991 3.442", "O#12": "-2.294 -4.158 0.790"}, "largest_force_left_eV/Å": 0.009}, "electrons_in_r²SCAN": {"net_spin_μB": 1, "moments_in_the_atoms'_spheres_μB": {"O#9": 0.41, "O#12": 0.42}, "least_gap_within_one_spin_at_the_k_point_eV": 1.09, "energies_of_other_net_spins_above_it_unrelaxed_with_96_sites_and_one_k_point_eV": {"3 μB": 4.8}}, "top_of_the_host's_phonon_bands_in_r²SCAN": "820 cm⁻¹, from the force constants of a perfect cell of 144 sites. Those lack the long-range field of the longest longitudinal optical waves, which may lie higher, or in a gap. Without that field a gap among the optical bands can also close, and a mode in it then isn't listed.", "local_modes": [{"r²SCAN_wavenumber_cm⁻¹": 947, "degeneracy": 1, "lies": "15% above the host's phonon bands", "motion": "It mainly stretches O#3–Si#1.", "shares_of_its_kinetic_energy": {"O#3": 0.74, "Si#1": 0.17, "O#7": 0.03}, "moves_for_a_longest_of_1": {"Si#1": "-0.27 0.22 -0.10", "O#3": "0.76 -0.66 0.00", "O#7": "-0.06 0.10 0.18"}, "changes_of_bonds_with_those_moves": {"Si#1–O#3": 1.35, "Si#1–O#7": 0.24}, "isotopes_in_r²SCAN": [{"change": "³⁰Si in place of ²⁸Si at Si#1 and Si#2", "wavenumber_cm⁻¹": 942, "shift_cm⁻¹": -5.2}, {"change": "¹⁸O in place of ¹⁶O at O#3", "wavenumber_cm⁻¹": 908, "shift_cm⁻¹": -39.2}], "by_method_with_96_sites_and_one_k_point_cm⁻¹": {"r²SCAN": 944, "HSE06": 944, "PBEsol": 906, "RPBE": 919}, "methods'_range_as_%_of_their_mean": 4.1}, {"r²SCAN_wavenumber_cm⁻¹": 873, "degeneracy": 1, "lies": "6% above the host's phonon bands", "motion": "It mainly stretches O#4–Si#1.", "shares_of_its_kinetic_energy": {"O#4": 0.53, "Si#1": 0.3, "O#5": 0.03, "O#7": 0.02}, "moves_for_a_longest_of_1": {"Si#1": "-0.23 -0.52 0.09", "O#3": "0.04 -0.03 -0.01", "O#4": "0.30 0.80 -0.51", "O#5": "0.17 0.16 0.09", "O#7": "-0.02 0.08 0.18", "O#9": "0.01 -0.03 0.04"}, "changes_of_bonds_with_those_moves": {"Si#1–O#4": 1.54, "Si#1–O#5": -0.65, "Si#1–O#7": 0.27}, "isotopes_in_r²SCAN": [{"change": "³⁰Si in place of ²⁸Si at Si#1 and Si#2", "wavenumber_cm⁻¹": 864, "shift_cm⁻¹": -8.7}, {"change": "¹⁸O in place of ¹⁶O at O#4", "wavenumber_cm⁻¹": 850, "shift_cm⁻¹": -22.6}], "by_method_with_96_sites_and_one_k_point_cm⁻¹": {"r²SCAN": 871, "HSE06": 880, "PBEsol": 837, "RPBE": 849}, "methods'_range_as_%_of_their_mean": 5.1}], "light_atoms_in_r²SCAN": [{"atom": "Si#1", "neighbours_Å": {"O#3": 1.643, "O#4": 1.655, "O#5": 1.672, "O#7": 1.713}, "principal_axes": [{"axis": "0.74 0.35 0.57", "force_constant_eV/Å²": 40.9, "own_wavenumber_cm⁻¹": 631, "quartiles_cm⁻¹": [360, 620, 820]}, {"axis": "-0.15 0.91 -0.38", "force_constant_eV/Å²": 40.0, "own_wavenumber_cm⁻¹": 623, "quartiles_cm⁻¹": [350, 530, 870]}, {"axis": "0.65 -0.20 -0.73", "force_constant_eV/Å²": 27.4, "own_wavenumber_cm⁻¹": 516, "quartiles_cm⁻¹": [260, 440, 670]}]}, {"atom": "Si#2", "neighbours_Å": {"O#6": 1.702, "O#8": 1.746, "O#9": 1.752, "O#10": 1.767, "O#11": 1.904}, "principal_axes": [{"axis": "0.41 -0.12 0.90", "force_constant_eV/Å²": 31.3, "own_wavenumber_cm⁻¹": 552, "quartiles_cm⁻¹": [360, 530, 700]}, {"axis": "-0.34 0.90 0.28", "force_constant_eV/Å²": 25.0, "own_wavenumber_cm⁻¹": 493, "quartiles_cm⁻¹": [240, 460, 620]}, {"axis": "0.85 0.42 -0.32", "force_constant_eV/Å²": 18.7, "own_wavenumber_cm⁻¹": 427, "quartiles_cm⁻¹": [320, 410, 460]}]}], "bonds_by_method_with_96_sites_and_one_k_point_Å": {"mean from Si#1 to O#3, O#4 and O#5": {"r²SCAN": 1.659, "HSE06": 1.655, "PBEsol": 1.674, "RPBE": 1.672}, "mean from Si#2 to O#6, O#8, O#9 and O#10": {"r²SCAN": 1.744, "HSE06": 1.738, "PBEsol": 1.761, "RPBE": 1.764}}, "host_crystal": {"primitive_cell_Å": ["5.1136 0.0000 -0.0068", "0.0000 5.1816 0.0000", "-0.8647 0.0000 5.2237"], "supercell_matrices": {"144 sites": [[-1, 2, -1], [1, 2, 1], [2, -1, -1]], "96 sites": [[0, 0, -2], [2, 0, 1], [-1, -2, 0]]}}, "run_times": ["r²SCAN relaxation, force constants and local modes, in VASP, in the small cell (96 atoms): 8,796 s on 32 vCPUs (AMD EPYC).", "r²SCAN relaxation, force constants and local modes, in VASP, in the main cell (144 atoms): 23,338 s on 32 vCPUs (Intel Xeon).", "r²SCAN relaxation and displacements, in VASP, in the small cell (96 atoms): 1,849 s on 32 vCPUs (AMD EPYC).", "HSE06 relaxation and displacements, in VASP, in the small cell (96 atoms): 13,166 s on 32 vCPUs (AMD EPYC).", "PBEsol relaxation and displacements, in VASP, in the small cell (96 atoms): 2,175 s on 32 vCPUs (Intel Xeon).", "RPBE relaxation and displacements, in VASP, in the small cell (96 atoms): 2,141 s on 32 vCPUs (AMD EPYC).", "r²SCAN single point at another spin, in VASP, in the small cell (96 atoms): 222 s on 32 vCPUs (AMD EPYC)."]}